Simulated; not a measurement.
{"formula": "La2Ni4AgP3", "space_group": "P-4m2", "property": "orbital make-up of the electronic states", "method": {"name": "r²SCAN, with Löwdin's projections of the states", "program": "our DFT code", "known_error": "In our tests on 61 crystals, our DFT code and VASP agreed within 0.05 eV on a centre and 1 point on a share nine times in ten, but another choice of orbitals often changes a share by 10 to 60% of itself, and typically moves a centre by 0.1 eV, or by 0.3 for an early metal's d and 0.7 for a metal's p."}, "notes": ["Our DFT code projects the states on free atoms' orbitals, made orthogonal by Löwdin's method, and our own script averages over energy, so counts and shares are approximate.", "A shell's centre is the mean energy of the middle 80% of its filled states, over all its element's atoms, and its marks are the means around their 10% and 90% points. Its count includes its share of the bonds, so a formally empty shell has one too.", "Energies are from the Fermi level, and states are counted down to −12 eV, or −17 for La 5d and P 3p. A shell may have gaps between its marks, so its centre is a mean and needn't be a level. Weight in a distant band can pull a mark far out, and the centre too.", "Densities of states are of both spins, and are converged to about 5%, except beside narrow peaks and in dips. Those at the Fermi level are averaged over about 0.1 eV, so beside a steep edge they take in its tail.", "The rest of the states lies in shells that aren't named, such as most elements' outer s, or in no orbital, as between the atoms. Most metals' empty p shells aren't projected on, so their neighbours' counts and shares take in part of that weight.", "The d shell of La is wide enough to take in part of the neighbours' states, so its weight in the filled states and at the Fermi level can be too high.", "The f shell of La is empty in the free atom, so its count is mixed in from other states, and its weight in the filled states and at the Fermi level depends much on the projection."], "values": {"filled_shells": {"La 5d": {"electrons_per_atom": 2.4, "centre_eV": -3.14, "lower_mark_eV": null, "upper_mark_eV": -0.5}, "La 4f": {"electrons_per_atom": 0.2, "centre_eV": -2.11, "lower_mark_eV": -5.6, "upper_mark_eV": -0.3}, "Ni 3d": {"electrons_per_atom": 8.9, "centre_eV": -1.91, "lower_mark_eV": -3.8, "upper_mark_eV": -0.7}, "Ag 4d": {"electrons_per_atom": 9.7, "centre_eV": -5.63, "lower_mark_eV": -6.4, "upper_mark_eV": -3.4}, "P 3p": {"electrons_per_atom": 3.8, "centre_eV": -4.12, "lower_mark_eV": -6.1, "upper_mark_eV": -1.1}}, "states_at_the_fermi_level_per_eV_per_atom": 0.49, "mean_states_per_eV_per_atom_in_ranges_from_the_fermi_level": {"−1.5 to 0 eV": 0.93, "−0.3 to 0 eV": 0.65, "0 to 0.3 eV": 0.42, "0 to 1.5 eV": 0.37}, "shares_at_the_fermi_level_percent": {"Ni 3d": 50, "P 3p": 19, "La 5d": 18, "La 4f": 3, "Ag 4d": 1, "the rest": 9}, "states_at_the_fermi_level_per_eV_per_atom_of_its_element": {"La 5d": 0.44, "La 4f": 0.082, "Ni 3d": 0.62, "Ag 4d": 0.056, "P 3p": 0.32}}, "structure": {"cell": {"a": 4.103, "c": 9.52}, "sites": [["La", "2g", 0, 0.5, 0.2402], ["Ni", "1a", 0, 0, 0], ["Ni", "1b", 0.5, 0.5, 0], ["Ni", "2g", 0, 0.5, 0.6391], ["Ag", "1c", 0.5, 0.5, 0.5], ["P", "1d", 0, 0, 0.5], ["P", "2g", 0, 0.5, 0.8767]], "relaxed_in": "r²SCAN", "starting_structure": "a guess, made by putting other elements into a known structure and scaling its cell"}, "ground_state": {"method": "r²SCAN", "program": "our DFT code", "energy_above_hull_meV_per_atom": 127, "magnetic_order": "none"}, "notes_on_the_results": {"notes": ["Part of La 5d lies far down, among the s bands, which pull its lower mark down to −9.0 eV, so that isn't given as a value.", "Within 1.5 eV of the Fermi level the density of states, per eV and atom and averaged over about 0.1 eV, is highest (1.89) at the lower end of that range. Within 1.5 eV of the Fermi level it is lowest (0.22) at +1.40 eV."]}, "run_times": {"this_property": ["Our DFT code, r²SCAN single point with density of states (10 atoms, 324 k-points, 1,792-point k-mesh for the density of states): 56 s on 16 vCPUs (Intel Xeon)."]}}